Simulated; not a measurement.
{"formula": "Fr2CuF6", "space_group": "I4/mmm", "property": "orbital make-up of the electronic states", "method": {"name": "r²SCAN, with Löwdin's projections of the states", "program": "our DFT code", "known_error": "In our tests on 61 crystals, our DFT code and VASP agreed within 0.05 eV on a centre and 1 point on a share nine times in ten, but another choice of orbitals often changes a share by 10 to 60% of itself, and typically moves a centre by 0.1 eV, or by 0.3 for an early metal's d and 0.7 for a metal's p."}, "notes": ["Our DFT code projects the states on free atoms' orbitals, made orthogonal by Löwdin's method, and our own script averages over energy, so counts and shares are approximate.", "A shell's centre is the mean energy of the middle 80% of its filled states, over all its element's atoms, and its marks are the means around their 10% and 90% points. Its count includes its share of the bonds, so a formally empty shell has one too.", "What a shell has below the lowest energy that is counted, as in the 2s bands of N, O and F, is left out, so its count can be short.", "Energies are from the valence-band top, and states are counted down to −12 eV. A shell may have gaps between its marks, so its centre is a mean and needn't be a level. Weight in a distant band can pull a mark far out, and the centre too.", "The shares of the highest filled and the lowest empty state are means over any states that are degenerate with them. Those within 0.3 eV can differ, since a flatter band nearby can outweigh that state.", "The rest of the states lies in shells that aren't named, such as most elements' outer s, or in no orbital, as between the atoms. Most metals' empty p shells aren't projected on, so their neighbours' counts and shares take in part of that weight.", "The values leave out spin–orbit coupling.", "The remaining notes are on the crystal's structure and ground state.", "Nearly all the compounds of Fr from which the hull is built are copies of like elements' compounds, so a missing competing phase is likelier than usual.", "r²SCAN can choose the wrong magnetic order, or give one to a crystal that really has none."], "caution": "The crystal's structure or ground state is in some doubt; see the notes after the results.", "structure": {"cell": {"a": 6.566, "c": 8.827}, "sites": [["Fr", "4d", 0, 0.5, 0.25], ["Cu", "2a", 0, 0, 0], ["F", "4e", 0, 0, 0.1989], ["F", "8h", 0.2004, 0.2004, 0]], "relaxed_in": "r²SCAN", "starting_structure": "a guess, made by putting other elements into another crystal's structure, with its cell estimated from like compounds, by learned potentials and a fit to DFT's volumes"}, "values": {"filled_shells": {"Cu 3d": {"electrons_per_atom": 8.6, "centre_eV": -4.31, "lower_mark_eV": -5.7, "upper_mark_eV": -1.3}, "F 2p": {"electrons_per_atom": 5.6, "centre_eV": -2.02, "lower_mark_eV": -4.6, "upper_mark_eV": -0.8}}, "shares_within_0.3_eV_of_the_valence_band_top_percent": {"F 2p": 70, "Cu 3d": 28, "the rest": 2}, "shares_within_0.3_eV_of_the_conduction_band_bottom_percent": {"F 2p": 62, "Cu 3d": 35, "the rest": 2}, "shares_of_the_highest_filled_state_percent": {"F 2p": 70, "Cu 3d": 28, "the rest": 1}, "shares_of_the_lowest_empty_state_percent": {"F 2p": 61, "Cu 3d": 36, "the rest": 3}, "other_spins_edge_below_the_valence_band_top_eV": 0.65, "other_spins_edge_above_the_conduction_band_bottom_eV": 0.53, "top_and_bottom_have_opposite_spins": false}, "ground_state": {"method": "r²SCAN", "program": "our DFT code", "energy_above_hull_meV_per_atom": 0, "magnetic_order": "ferromagnetic", "kind_of_order_is_decided_in_this_method": false}, "notes_on_the_results": {"notes": ["The remaining notes are on the crystal's structure and ground state.", "The crystal's relaxation began in space group Fm-3m with 9 atoms in the primitive cell, and didn't keep that symmetry.", "The magnetic order is undecided, since the lowest states are too close to rank with confidence.", "Without a U, the gap in r²SCAN of a compound with moments on an open d shell can be several times too narrow."]}, "run_times": {"this_property": ["Our DFT code, r²SCAN single point with density of states (9 atoms, 7×7×7 k-mesh, 12×12×12 k-mesh for the density of states, spin-polarised): 26 s on 16 vCPUs (Intel Xeon)."]}}